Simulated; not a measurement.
{"series": "Competing phases: a (100) superlattice of rutile TiO₂ and another oxide, with 5 and 1 planes of cations in turn, stress-free", "what_changes": "that oxide", "about": "These values are gathered from the members' own records, and the series may have further members that aren't given here. A pair of members is compared in the methods that have both. The methods disagree on it if two put it in opposite orders, each by more than any stated margin, and it's otherwise too close to tell if one is within that margin. Signs are counted likewise. A percentage is null where the mean size is within the margin. Agreement between methods doesn't show that they're right.", "quantities": [{"quantity": "its energy over the compounds into which it could split, in meV per formula unit", "methods_and_checks": ["DFT in VASP at 0 K, in small ordered cells, from structures that the learned potential PET-MAD proposed. Each functional has its own relaxations, but for HSE06, which is on the r²SCAN+rVV10 structures. For such cells it has no check against measurements."], "members": [{"member": "GeO₂", "r²SCAN+rVV10": 7.9, "PBEsol": 1.9, "LDA": 2.8, "HSE06": 10.4}, {"member": "SnO₂", "r²SCAN+rVV10": 36.5, "PBEsol": 38.2, "LDA": 40.4, "HSE06": 37.4}], "agreement": {"margin": 1.5, "all methods": {"on_each_member's_sign": {"agree": 2, "disagree": 0}, "on_each_pair's_order": {"agree": 1, "disagree": 0}}, "PBEsol against r²SCAN+rVV10": {"on_each_member's_sign": {"agree": 2, "disagree": 0}, "on_each_pair's_order": {"agree": 1, "disagree": 0}, "mean_difference": -2.15, "mean_absolute_difference_as_percent_of_the_mean_size": 17.3, "mean_absolute_difference_in_changes_between_members_as_percent_of_their_mean_size": 26.9}, "LDA against r²SCAN+rVV10": {"on_each_member's_sign": {"agree": 2, "disagree": 0}, "on_each_pair's_order": {"agree": 1, "disagree": 0}, "mean_difference": -0.6, "mean_absolute_difference_as_percent_of_the_mean_size": 20.3, "mean_absolute_difference_in_changes_between_members_as_percent_of_their_mean_size": 31.5}, "HSE06 against r²SCAN+rVV10": {"on_each_member's_sign": {"agree": 2, "disagree": 0}, "on_each_pair's_order": {"agree": 1, "disagree": 0}, "mean_difference": 1.7, "mean_absolute_difference_as_percent_of_the_mean_size": 7.7, "mean_absolute_difference_in_changes_between_members_as_percent_of_their_mean_size": 5.6}}}]}